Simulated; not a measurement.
{"material": "F-43m CdS(110) on I4₁/amd ScVO₄(101)", "family": "junctions of semiconductors and insulators", "design": {"substrate": "ScVO4", "film": "CdS F-43m", "fit": 1}, "method": "One abrupt interface between two stoichiometric slabs in vacuum, at 0 K, with the film strained to the substrate. Indices are on the axes of each space group's standard setting. Each crystal was relaxed beforehand in r²SCAN+rVV10 in VASP. The learned potential PET-MAD ranked its faces and endings, and with D3 chose the arrangement, and but for magnetic metals and some other magnets set the film's thinning and inner displacements and each slab's far face, which DFT holds as they are. r²SCAN+rVV10 in our DFT code (PAW, 480 eV, dipole correction) relaxed up to 6 Å on each side of the interface, and the same atoms of each slab alone, for up to three pairs of endings. The values are those of the pair with the highest work of separation less the cost of its two cuts, which is the potential's less what the bare slabs gain in DFT. Band edges are those of the unstrained bulk crystals in HSE06, plus any spin–orbit shift from r²SCAN in VASP, lined up by the atoms' potentials in each slab's middle, and followed to the interface along any field there.", "check_against_measurements": {"summary": "The valence offsets were compared with published measurements on 103 pairs, whatever face was measured, and the conduction offsets on 40, many of them derived from measured gaps. They were 0.91 and 0.93 eV off (root mean square). Half of the valence offsets were within 0.38 eV, but 19 missed by over 1 eV, and the worst by 3.9 eV. Sorted afterwards, those with a face that is said to be made neutral by a partly filled plane, or with a warning of a field, did no better than predicting no change, and those with a gap of over 6 eV were about 1.2 eV off. The work and the dipole are unchecked. About a fifth of the library was added after this comparison: most of its magnets, ordered alloys and semimetals, every crystal of over 24 atoms, and those with Pr, Nd or a noble gas.", "properties": {"valence offset": {"bar": "missed, with a mean error in a change of 0.92 eV, against a bar of 0.35 and 1.76 for predicting no change", "least_change_taken_as_resolved": "0.95 eV"}, "conduction offset": {"bar": "missed, with a mean error in a change of 0.70 eV, against a bar of 0.35 and 1.42 for predicting no change", "least_change_taken_as_resolved": "0.95 eV"}}}, "known_limit": "Our DFT code often warns that a k-mesh, which is shifted off Γ, lacks the crystal's symmetry. For 107 bulk crystals with that warning, the HSE06 gaps were within 0.1 eV of VASP's. Its effect on the slabs is untested.", "warnings": ["Nothing tests how far the two crystals would react in time, or whether this interface could be grown. Other faces, endings or oxygen contents can give very different values."], "caution": "Some of these results are doubtful; see the notes after them.", "substrate": {"formula": "ScVO4", "space_group": "I4_1/amd", "lattice_lengths_A": [6.775, 6.775, 6.118], "face": "(101)", "cells_in_the_ending": 1, "outer_planes_before_relaxing": "Sc, O₃ at 0.4 Å, VO at 1.1 Å, VO at 2.3 Å", "on_the_relaxed_bare_face": "each element's outermost atom lies at a depth of 0.0 Å for O, 0.2 Å for Sc and 0.8 Å for V", "hse06_gap_eV": 4.14, "r2scan_rvv10_gap_without_spin_orbit_coupling_eV": 2.99, "spin_orbit_coupling_included": false, "bare_ionisation_energy_eV": 7.4, "bare_electron_affinity_eV": 3.27}, "film": {"formula": "CdS", "space_group": "F-43m", "lattice_lengths_A": [5.862, 5.862, 5.862], "face": "(110)", "cells_in_the_ending": 1, "outer_planes_before_relaxing": "CdS, CdS at 2.1 Å", "on_the_relaxed_bare_face": "each element's outermost atom lies at a depth of 0.0 Å for S and 0.7 Å for Cd", "note": "The lattice lengths are the unstrained crystal's, and the bare levels the strained film's.", "hse06_gap_eV": 2.11, "r2scan_rvv10_gap_without_spin_orbit_coupling_eV": 1.5, "spin_orbit_coupling_included": true, "bare_ionisation_energy_eV": 6.66, "bare_electron_affinity_eV": 4.55}, "fit": "4 cells of CdS(110) on 3 of ScVO₄(101), with [001] along [1-1-1], in 92.8 Å² and 232 atoms; the film is strained by +0.1% and −4.6% in the plane and +2.7% along its normal", "values": {"valence_offset_eV": 1.8, "conduction_offset_eV": -0.23, "work_of_separation_J_per_m2": 0.52, "shortest_distance_across_A": 2.31, "interface_dipole_eV": 1.06, "alignment": "straddling (type I), with the lower conduction edge in CdS and the higher valence edge in CdS"}, "standard_errors": {}, "definitions": {"valence_offset_eV": "The film's valence edge less the substrate's.", "conduction_offset_eV": "The film's conduction edge less the substrate's.", "work_of_separation_J_per_m2": "The energy to part the interface into two relaxed slabs, with the film still strained.", "shortest_distance_across_A": "The shortest distance between an atom of the substrate and one of the film.", "interface_dipole_eV": "How far joining raises the film's levels against the substrate's, from where a common vacuum level puts them."}, "search": ["the learned potential PET-MAD, with D3's dispersion, relaxed 32 placings, and has a work of separation of 0.56 J/m² for this one", "ScVO₄ ends, before relaxing and in one cell of its face, in Sc, O₃ at 0.4 Å, VO at 1.1 Å, VO at 2.3 Å", "CdS ends, before relaxing and in one cell of its face, in CdS, CdS at 2.1 Å"], "other_endings": [], "bonding": "shortest distance across 2.31 Å (Cd–O, the film's atom first); contacts within 1.17 times their covalent radii and 0.7 Å of both atoms' shortest: Cd–O 2.2 per nm² at 2.31–2.42 Å, S–Sc 2.2 per nm² at 2.58–2.69 Å", "structure": {"cell_A": [[5.684, 0.0, 0.0], [-0.746, 16.321, 0.0], [0.0, 0.0, 53.76]], "symbols": "Sc O O O O V V O O O O Sc Sc O O O O V V O O O O Sc Sc O O O O V V O O O O Sc Sc O O O O V V O O O O Sc Sc O O O O V V O O O O Sc Sc O O O O V V O O O O Sc Sc O O O O V V O O O O Sc Sc O O O O V V O O O O Sc Sc O O O O V V O O O O Sc Sc O O O O V V O O O O Sc Sc O O O O V V O O O O Sc Sc O O O O V V O O O O Sc Cd S Cd S Cd S Cd S Cd S Cd S Cd S Cd S Cd S Cd S Cd S Cd S Cd S Cd S Cd S Cd S Cd S Cd S Cd S Cd S Cd S Cd S Cd S Cd S Cd S Cd S Cd S Cd S Cd S Cd S Cd S Cd S Cd S Cd S Cd S Cd S Cd S Cd S Cd S Cd S Cd S Cd S Cd S Cd S", "substrate_atoms": 144, "positions_from_the_learned_potential_A": [[1.3, 0.97, 6.88], [5.57, 2.42, 6.64], [3.92, 4.63, 6.64], [1.24, 5.14, 7.15], [2.87, 2.13, 7.34], [4.25, 3.16, 7.41], [1.34, 5.21, 8.8], [1.1, 0.82, 8.89], [4.39, 3.26, 9.14], [3.98, 0.38, 9.55], [1.52, 3.7, 9.55], [2.61, 1.94, 9.86], [5.36, 3.98, 10.97], [2.27, 0.04, 11.34], [0.7, 2.16, 11.34], [3.55, 2.64, 11.57], [1.18, 5.09, 12.06], [0.9, 0.67, 12.12], [3.74, 2.78, 13.26], [5.11, 3.79, 13.32], [1.09, 0.81, 13.81], [2.37, 3.39, 14.07], [3.93, 1.29, 14.07], [0.9, 4.89, 14.39], [2.1, 1.56, 15.53], [0.62, 3.05, 15.85], [4.75, 5.15, 15.85], [0.26, 0.19, 16.11], [3.57, 2.65, 16.6], [4.94, 3.67, 16.66], [0.45, 0.33, 17.8], [1.82, 1.35, 17.86], [5.08, 3.77, 18.38], [4.78, 0.93, 18.65], [2.26, 4.27, 18.6], [3.27, 2.45, 18.96], [0.43, 4.5, 20.06], [2.96, 0.5, 20.33], [1.39, 2.63, 20.33], [4.16, 3.1, 20.82], [0.18, 0.12, 21.31], [1.61, 1.14, 21.14], [4.43, 3.28, 22.5], [0.13, 4.31, 22.43], [1.91, 1.37, 22.75], [3.13, 4.0, 23.42], [4.82, 1.87, 23.3], [0.26, 0.14, 23.46], [2.95, 6.41, 6.88], [1.53, 7.86, 6.64], [-0.12, 10.07, 6.64], [2.88, 10.58, 7.15], [4.52, 7.57, 7.34], [0.21, 8.6, 7.41], [2.98, 10.65, 8.8], [2.74, 6.26, 8.89], [0.35, 8.7, 9.14], [-0.06, 5.82, 9.55], [3.16, 9.14, 9.55], [4.25, 7.38, 9.86], [1.33, 9.42, 10.97], [3.92, 5.48, 11.34], [2.35, 7.6, 11.34], [5.2, 8.08, 11.57], [2.82, 10.53, 12.06], [2.55, 6.11, 12.12], [-0.3, 8.22, 13.26], [1.07, 9.23, 13.32], [2.74, 6.25, 13.81], [4.02, 8.83, 14.07], [-0.1, 6.73, 14.07], [2.55, 10.33, 14.39], [3.74, 7.0, 15.53], [2.27, 8.49, 15.85], [0.71, 10.59, 15.85], [1.9, 5.63, 16.11], [5.22, 8.09, 16.6], [0.9, 9.11, 16.66], [2.1, 5.77, 17.8], [3.46, 6.79, 17.86], [1.07, 9.24, 18.36], [0.73, 6.39, 18.58], [3.92, 9.73, 18.59], [4.95, 7.89, 18.94], [2.08, 9.95, 20.07], [4.71, 6.04, 20.4], [3.12, 8.15, 20.38], [0.2, 8.65, 20.71], [1.95, 5.58, 21.04], [3.32, 6.65, 21.17], [0.39, 8.8, 22.42], [1.8, 9.84, 22.32], [3.38, 6.72, 22.83], [4.7, 9.48, 23.16], [0.71, 7.31, 23.1], [1.63, 5.49, 23.12], [4.6, 11.85, 6.88], [3.18, 13.3, 6.64], [1.53, 15.51, 6.64], [4.53, 16.02, 7.15], [0.48, 13.01, 7.34], [1.86, 14.04, 7.41], [4.63, 16.09, 8.8], [4.39, 11.7, 8.89], [2.0, 14.14, 9.14], [1.59, 11.26, 9.55], [4.81, 14.58, 9.55], [0.22, 12.82, 9.86], [2.97, 14.86, 10.97], [-0.12, 10.92, 11.34], [3.99, 13.04, 11.34], [1.16, 13.52, 11.57], [4.47, 15.97, 12.06], [4.19, 11.55, 12.12], [1.35, 13.66, 13.26], [2.72, 14.67, 13.32], [4.38, 11.69, 13.81], [-0.02, 14.27, 14.07], [1.54, 12.17, 14.07], [4.19, 15.77, 14.39], [-0.3, 12.44, 15.53], [3.91, 13.93, 15.85], [2.35, 16.03, 15.85], [3.55, 11.07, 16.11], [1.18, 13.53, 16.6], [2.55, 14.55, 16.66], [3.74, 11.21, 17.8], [5.11, 12.23, 17.86], [2.69, 14.61, 18.39], [2.37, 11.85, 18.54], [-0.07, 15.17, 18.55], [0.88, 13.28, 18.82], [3.82, 15.45, 20.01], [0.73, 11.55, 20.35], [-0.61, 13.73, 20.35], [2.81, 14.34, 21.49], [3.59, 11.23, 20.97], [5.04, 12.2, 21.12], [2.44, 14.3, 23.13], [3.52, 15.35, 24.03], [5.12, 12.22, 22.76], [0.9, 14.94, 23.29], [2.57, 12.66, 23.76], [3.35, 10.94, 22.99], [1.86, 15.76, 46.46], [0.78, 13.66, 47.12], [-0.46, 13.66, 44.94], [3.66, 15.64, 44.76], [2.25, 15.74, 42.66], [0.87, 13.63, 42.74], [-0.45, 13.69, 40.58], [3.66, 15.66, 40.58], [2.3, 15.73, 38.45], [0.91, 13.62, 38.45], [-0.45, 13.69, 36.33], [3.66, 15.66, 36.33], [2.3, 15.73, 34.2], [0.91, 13.62, 34.2], [-0.45, 13.69, 32.07], [3.66, 15.66, 32.07], [2.2, 15.79, 30.02], [1.01, 13.58, 30.08], [-0.52, 13.69, 28.12], [3.65, 15.71, 28.0], [2.2, 15.6, 26.0], [0.53, 13.77, 25.93], [2.05, 11.68, 46.46], [0.96, 9.58, 47.12], [-0.27, 9.58, 44.94], [3.84, 11.56, 44.76], [2.44, 11.66, 42.66], [1.06, 9.55, 42.74], [-0.26, 9.61, 40.58], [3.85, 11.58, 40.58], [2.48, 11.65, 38.45], [1.1, 9.54, 38.45], [-0.26, 9.61, 36.33], [3.85, 11.58, 36.33], [2.48, 11.65, 34.2], [1.1, 9.54, 34.2], [-0.26, 9.61, 32.07], [3.85, 11.58, 32.07], [2.5, 11.53, 29.94], [1.04, 9.5, 29.89], [-0.14, 9.67, 27.58], [3.85, 11.55, 27.83], [2.14, 11.98, 26.04], [1.26, 9.69, 25.5], [2.24, 7.6, 46.46], [1.15, 5.5, 47.12], [-0.09, 5.5, 44.94], [4.03, 7.48, 44.76], [2.63, 7.58, 42.66], [1.24, 5.47, 42.74], [-0.08, 5.53, 40.58], [4.03, 7.5, 40.58], [2.67, 7.57, 38.45], [1.28, 5.46, 38.45], [-0.08, 5.53, 36.33], [4.03, 7.5, 36.33], [2.67, 7.57, 34.2], [1.28, 5.46, 34.2], [-0.08, 5.53, 32.07], [4.03, 7.5, 32.07], [2.7, 7.59, 29.9], [1.29, 5.47, 29.91], [-0.1, 5.45, 27.77], [4.16, 7.54, 27.82], [2.46, 7.64, 26.01], [1.36, 5.43, 25.7], [2.42, 3.52, 46.46], [1.34, 1.42, 47.12], [0.1, 1.42, 44.94], [4.22, 3.4, 44.76], [2.81, 3.5, 42.66], [1.43, 1.39, 42.74], [0.11, 1.45, 40.58], [4.22, 3.42, 40.58], [2.86, 3.49, 38.45], [1.47, 1.38, 38.45], [0.11, 1.45, 36.33], [4.22, 3.42, 36.33], [2.86, 3.49, 34.2], [1.47, 1.38, 34.2], [0.11, 1.45, 32.07], [4.22, 3.42, 32.07], [2.91, 3.52, 29.88], [1.45, 1.47, 29.95], [0.12, 1.45, 27.79], [4.18, 3.38, 27.67], [2.75, 3.29, 25.54], [1.38, 1.22, 25.65]], "relaxed_positions_A": [[1.3, 0.97, 6.88], [5.57, 2.42, 6.64], [3.92, 4.63, 6.64], [1.24, 5.14, 7.15], [2.87, 2.13, 7.34], [4.25, 3.16, 7.41], [1.34, 5.21, 8.8], [1.1, 0.82, 8.89], [4.39, 3.26, 9.14], [3.98, 0.38, 9.55], [1.52, 3.7, 9.55], [2.61, 1.94, 9.86], [5.36, 3.98, 10.97], [2.27, 0.04, 11.34], [0.7, 2.16, 11.34], [3.55, 2.64, 11.57], [1.18, 5.09, 12.06], [0.9, 0.67, 12.12], [3.74, 2.78, 13.26], [5.11, 3.79, 13.32], [1.09, 0.81, 13.81], [2.37, 3.39, 14.07], [3.93, 1.29, 14.07], [0.9, 4.89, 14.39], [2.1, 1.56, 15.53], [0.62, 3.05, 15.85], [4.75, 5.15, 15.85], [0.26, 0.19, 16.11], [3.57, 2.65, 16.6], [4.94, 3.67, 16.66], [0.45, 0.33, 17.8], [1.82, 1.35, 17.86], [5.09, 3.78, 18.37], [4.78, 0.93, 18.64], [2.27, 4.27, 18.59], [3.27, 2.44, 18.98], [0.42, 4.49, 20.07], [2.96, 0.51, 20.31], [1.4, 2.64, 20.33], [4.18, 3.12, 20.79], [0.16, 0.13, 21.29], [1.61, 1.14, 21.13], [4.43, 3.29, 22.48], [0.13, 4.31, 22.43], [1.92, 1.36, 22.73], [3.13, 4.0, 23.39], [4.82, 1.87, 23.28], [0.24, 0.13, 23.44], [2.95, 6.41, 6.88], [1.53, 7.86, 6.64], [-0.12, 10.07, 6.64], [2.88, 10.58, 7.15], [4.52, 7.57, 7.34], [0.21, 8.6, 7.41], [2.98, 10.65, 8.8], [2.74, 6.26, 8.89], [0.35, 8.7, 9.14], [-0.06, 5.82, 9.55], [3.16, 9.14, 9.55], [4.25, 7.38, 9.86], [1.33, 9.42, 10.97], [3.92, 5.48, 11.34], [2.35, 7.6, 11.34], [5.2, 8.08, 11.57], [2.82, 10.53, 12.06], [2.55, 6.11, 12.12], [-0.3, 8.22, 13.26], [1.07, 9.23, 13.32], [2.74, 6.25, 13.81], [4.02, 8.83, 14.07], [-0.1, 6.73, 14.07], [2.55, 10.33, 14.39], [3.74, 7.0, 15.53], [2.27, 8.49, 15.85], [0.71, 10.59, 15.85], [1.9, 5.63, 16.11], [5.22, 8.09, 16.6], [0.9, 9.11, 16.66], [2.1, 5.77, 17.8], [3.46, 6.79, 17.86], [1.08, 9.25, 18.35], [0.72, 6.4, 18.57], [3.93, 9.73, 18.58], [4.94, 7.88, 18.95], [2.07, 9.95, 20.07], [4.71, 6.04, 20.4], [3.12, 8.15, 20.37], [0.19, 8.65, 20.7], [1.95, 5.59, 21.02], [3.31, 6.65, 21.17], [0.38, 8.8, 22.4], [1.8, 9.84, 22.29], [3.38, 6.73, 22.83], [4.69, 9.46, 23.14], [0.7, 7.3, 23.08], [1.63, 5.5, 23.12], [4.6, 11.85, 6.88], [3.18, 13.3, 6.64], [1.53, 15.51, 6.64], [4.53, 16.02, 7.15], [0.48, 13.01, 7.34], [1.86, 14.04, 7.41], [4.63, 16.09, 8.8], [4.39, 11.7, 8.89], [2.0, 14.14, 9.14], [1.59, 11.26, 9.55], [4.81, 14.58, 9.55], [0.22, 12.82, 9.86], [2.97, 14.86, 10.97], [-0.12, 10.92, 11.34], [3.99, 13.04, 11.34], [1.16, 13.52, 11.57], [4.47, 15.97, 12.06], [4.19, 11.55, 12.12], [1.35, 13.66, 13.26], [2.72, 14.67, 13.32], [4.38, 11.69, 13.81], [-0.02, 14.27, 14.07], [1.54, 12.17, 14.07], [4.19, 15.77, 14.39], [-0.3, 12.44, 15.53], [3.91, 13.93, 15.85], [2.35, 16.03, 15.85], [3.55, 11.07, 16.11], [1.18, 13.53, 16.6], [2.55, 14.55, 16.66], [3.74, 11.21, 17.8], [5.11, 12.23, 17.86], [2.69, 14.61, 18.39], [2.37, 11.84, 18.54], [-0.07, 15.17, 18.55], [0.88, 13.28, 18.86], [3.81, 15.44, 20.0], [0.71, 11.55, 20.34], [-0.61, 13.73, 20.36], [2.75, 14.3, 21.4], [3.58, 11.22, 20.97], [5.02, 12.19, 21.13], [2.41, 14.29, 23.05], [3.48, 15.35, 23.94], [5.11, 12.21, 22.77], [0.86, 14.93, 23.22], [2.54, 12.66, 23.7], [3.34, 10.93, 23.0], [1.91, 15.76, 46.45], [0.82, 13.66, 47.11], [-0.42, 13.66, 44.93], [3.7, 15.65, 44.75], [2.29, 15.74, 42.65], [0.91, 13.63, 42.73], [-0.41, 13.69, 40.57], [3.7, 15.67, 40.57], [2.34, 15.73, 38.45], [0.95, 13.63, 38.44], [-0.41, 13.69, 36.32], [3.7, 15.67, 36.32], [2.34, 15.73, 34.19], [0.95, 13.63, 34.19], [-0.41, 13.69, 32.06], [3.7, 15.67, 32.06], [2.24, 15.79, 30.02], [1.04, 13.58, 30.06], [-0.5, 13.69, 28.12], [3.66, 15.7, 27.98], [2.2, 15.6, 25.98], [0.53, 13.77, 25.91], [2.09, 11.68, 46.45], [1.01, 9.58, 47.11], [-0.23, 9.58, 44.93], [3.89, 11.57, 44.75], [2.48, 11.66, 42.65], [1.1, 9.55, 42.73], [-0.22, 9.61, 40.57], [3.89, 11.59, 40.57], [2.53, 11.65, 38.45], [1.14, 9.55, 38.44], [-0.22, 9.61, 36.32], [3.89, 11.59, 36.32], [2.53, 11.65, 34.19], [1.14, 9.55, 34.19], [-0.22, 9.61, 32.06], [3.89, 11.59, 32.06], [2.54, 11.54, 29.94], [1.09, 9.5, 29.87], [-0.08, 9.68, 27.57], [3.88, 11.54, 27.81], [2.15, 12.0, 26.04], [1.32, 9.69, 25.45], [2.28, 7.6, 46.45], [1.19, 5.5, 47.11], [-0.04, 5.5, 44.93], [4.07, 7.49, 44.75], [2.67, 7.58, 42.65], [1.28, 5.47, 42.73], [-0.04, 5.53, 40.57], [4.07, 7.51, 40.57], [2.71, 7.57, 38.45], [1.33, 5.47, 38.44], [-0.04, 5.53, 36.32], [4.07, 7.51, 36.32], [2.71, 7.57, 34.19], [1.33, 5.47, 34.19], [-0.04, 5.53, 32.06], [4.07, 7.51, 32.06], [2.74, 7.6, 29.9], [1.34, 5.47, 29.91], [-0.06, 5.46, 27.79], [4.21, 7.55, 27.8], [2.57, 7.65, 25.94], [1.39, 5.46, 25.69], [2.46, 3.52, 46.45], [1.38, 1.42, 47.11], [0.14, 1.42, 44.93], [4.26, 3.41, 44.75], [2.85, 3.5, 42.65], [1.47, 1.39, 42.73], [0.15, 1.45, 40.57], [4.26, 3.43, 40.57], [2.9, 3.49, 38.45], [1.51, 1.39, 38.44], [0.15, 1.45, 36.32], [4.26, 3.43, 36.32], [2.9, 3.49, 34.19], [1.51, 1.39, 34.19], [0.15, 1.45, 32.06], [4.26, 3.43, 32.06], [2.95, 3.52, 29.88], [1.48, 1.47, 29.93], [0.15, 1.43, 27.79], [4.22, 3.39, 27.66], [2.75, 3.31, 25.56], [1.39, 1.23, 25.62]], "largest_force_eV_per_A": 0.024}, "notes_on_the_results": {"warnings": ["The joined cell has rearranged, moving an atom of O in ScVO₄ by 1.5 Å, and another search could end elsewhere."]}, "run_times": ["structure search with the learned potential PET-MAD and D3 (232 atoms): 568 s on 16 vCPUs (AMD EPYC).", "r²SCAN+rVV10 potentials and edges of a bulk crystal in our DFT code, 2 runs (2 to 12 atoms): 7 to 13 s each on 16 vCPUs (AMD EPYC, Intel Xeon).", "HSE06 band edges of a bulk crystal in our DFT code, 2 runs (2 to 12 atoms): 7 to 10 s each on 16 vCPUs (AMD EPYC, Intel Xeon).", "r²SCAN+rVV10 relaxation of a slab in our DFT code, 3 runs (88 to 232 atoms): 82 to 2,458 s each on 16 vCPUs (AMD EPYC).", "r²SCAN+rVV10 single point of a slab in our DFT code, 3 runs (88 to 232 atoms): 61 to 584 s each on 16 vCPUs (AMD EPYC)."]}